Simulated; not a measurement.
{"formula": "Ti3Ru4Al", "space_group": "R-3m", "property": "plasma frequency and Fermi velocity", "method": {"name": "r²SCAN", "program": "The DFT code and BoltzTraP2 26.3.1", "known_error": "In our tests on 28 metals, its plasma frequencies missed the measured ones by 13% in the median and were mostly too high, most of all in the magnets Fe and FeSn, at 1.7 and 2.6 times the measured."}, "notes": ["BoltzTraP2 interpolated the bands from 512 irreducible k-points. The sums over the Fermi surface are at 300 K, without spin–orbit coupling. The plasma frequency is Drude's, unscreened. All electrons are taken to have one mean free path λ, which isn't calculated. Correlations that make electrons heavier are left out."], "structure": {"cell": {"a": 4.312, "c": 21.036}, "sites": [["Ti", "3a", 0, 0, 0], ["Ti", "6c", 0, 0, 0.2465], ["Ru", "6c", 0, 0, 0.1234], ["Ru", "6c", 0, 0, 0.3745], ["Al", "3b", 0, 0, 0.5]], "relaxed_in": "r²SCAN", "starting_structure": "a guess, made by putting other elements into a known structure and scaling its cell"}, "values": {"plasma_frequency_eV": 4.01, "rms_fermi_velocity_1e5_m_per_s": 4.18, "resistivity_times_mean_free_path_1e-16_ohm_m2": 14.6, "lowest_plasma_frequency_eV": 3.94, "highest_plasma_frequency_eV": 4.16, "resistivity_times_mean_free_path_along_best_axis_1e-16_ohm_m2": 13.1, "resistivity_times_mean_free_path_along_worst_axis_1e-16_ohm_m2": 15.5}, "ground_state": {"method": "r²SCAN", "program": "dft", "energy_above_hull_meV_per_atom": 7, "magnetic_order": "none"}, "notes_on_the_results": {"notes": ["The plasma frequency is 3.94 eV in the ab plane and 4.16 along c, with a root mean square of 4.01. On their own k-mesh, these sums have 0.50 states per eV and atom at the Fermi level.", "The resistivity times λ is 15.5 × 10⁻¹⁶ Ω m² in the ab plane and 13.1 along c, with a harmonic mean of 14.6.", "The remaining notes are on the crystal's structure and ground state.", "The crystal lies 7 meV per atom above another structure of this formula, one built by analogy with a form of Ru₄AlSi₃, in space group I4/mmm."]}, "run_times": {"this_property": ["r²SCAN single point with band energies (8 atoms, 500 k-points, bands at 98 k-points): 19 s on 4 vCPUs (Intel Xeon).", "r²SCAN single point with band energies, 4 runs (8 atoms, 500 k-points): from 7 s (bands at 320 k-points) to 13 s (bands at 512 k-points) on 16 vCPUs, summing to 39 s.", "BoltzTraP2, band interpolation and Boltzmann transport, 3 runs (8 atoms, 3 bands): from 5 s (98 irreducible k-points) to 5 s (512 irreducible k-points) on 4 vCPUs (Intel Xeon), summing to 15 s.", "Together these used 13 vCPU-minutes."]}}